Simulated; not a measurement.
{"material": "Pnma NdBO₃(101) on P-42₁m AgYTe₂(001)", "family": "junctions of semiconductors and insulators", "design": {"substrate": "AgYTe2", "film": "NdBO3", "fit": 1}, "method": "One abrupt interface between two stoichiometric slabs in vacuum, at 0 K, with the film strained to the substrate. Indices are on the axes of each space group's standard setting. Each crystal was relaxed beforehand in r²SCAN+rVV10 in VASP. The learned potential PET-MAD ranked its faces and endings, and with D3 chose the arrangement, and but for magnetic metals and some other magnets set the film's thinning and inner displacements and each slab's far face, which DFT holds as they are. r²SCAN+rVV10 in our DFT code (PAW, 480 eV, dipole correction) relaxed up to 6 Å on each side of the interface, and the same atoms of each slab alone, for up to three pairs of endings. The values are those of the pair with the highest work of separation less the cost of its two cuts, which is the potential's less what the bare slabs gain in DFT. Band edges are those of the unstrained bulk crystals in HSE06, plus any spin–orbit shift from r²SCAN in VASP, lined up by the atoms' potentials in each slab's middle, and followed to the interface along any field there.", "check_against_measurements": {"summary": "The valence offsets were compared with published measurements on 103 pairs, whatever face was measured, and the conduction offsets on 40, many of them derived from measured gaps. They were 0.91 and 0.93 eV off (root mean square). Half of the valence offsets were within 0.38 eV, but 19 missed by over 1 eV, and the worst by 3.9 eV. Sorted afterwards, those with a face that is said to be made neutral by a partly filled plane, or with a warning of a field, did no better than predicting no change, and those with a gap of over 6 eV were about 1.2 eV off. The work and the dipole are unchecked. About a fifth of the library was added after this comparison: most of its magnets, ordered alloys and semimetals, every crystal of over 24 atoms, and those with Pr, Nd or a noble gas.", "properties": {"valence offset": {"bar": "missed, with a mean error in a change of 0.92 eV, against a bar of 0.35 and 1.76 for predicting no change", "least_change_taken_as_resolved": "0.95 eV"}, "conduction offset": {"bar": "missed, with a mean error in a change of 0.70 eV, against a bar of 0.35 and 1.42 for predicting no change", "least_change_taken_as_resolved": "0.95 eV"}}}, "warnings": ["The 4f electrons of Nd are held in the core, as for a trivalent atom, by pslibrary's PAW files with an added f projector that was set by agreement with VASP.", "In real NdBO₃, 4f levels can lie inside this gap, which may then be narrower by half an eV or more, and neither code has them.", "Nothing tests how far the two crystals would react in time, or whether this interface could be grown. Other faces, endings or oxygen contents can give very different values."], "substrate": {"formula": "AgYTe2", "space_group": "P-42_1m", "lattice_lengths_A": [7.124, 7.124, 4.634], "face": "(001)", "cells_in_the_ending": 1, "outer_planes_before_relaxing": "Te₂, Y at 0.4 Å, Ag₂ at 1.3 Å, Y at 2.3 Å", "on_the_relaxed_bare_face": "each element's outermost atom lies at a depth of 0.0 Å for Te, 0.9 Å for Y and 1.4 Å for Ag", "hse06_gap_eV": 1.44, "r2scan_rvv10_gap_without_spin_orbit_coupling_eV": 1.08, "spin_orbit_coupling_included": true, "bare_ionisation_energy_eV": 5.11, "bare_electron_affinity_eV": 3.67}, "film": {"formula": "NdBO3", "space_group": "Pnma", "lattice_lengths_A": [5.695, 5.04, 8.076], "face": "(101)", "cells_in_the_ending": 1, "outer_planes_before_relaxing": "O₂, NdB at 0.4 Å, NdO₂ at 0.9 Å, BO at 1.2 Å", "on_the_relaxed_bare_face": "each element's outermost atom lies at a depth of 0.0 Å for O, 0.3 Å for B and 0.5 Å for Nd", "note": "The lattice lengths are the unstrained crystal's, and the bare levels the strained film's.", "hse06_gap_eV": 6.42, "r2scan_rvv10_gap_without_spin_orbit_coupling_eV": 5.26, "spin_orbit_coupling_included": true, "bare_ionisation_energy_eV": 6.67, "bare_electron_affinity_eV": 0.25}, "fit": "2 cells of NdBO₃(101) on 2 of AgYTe₂(001), with [10-1] along [110], in 101.5 Å² and 240 atoms; the film is strained by +2.0% and +0.0% in the plane and −0.5% along its normal", "values": {"valence_offset_eV": -3.3, "conduction_offset_eV": 1.68, "work_of_separation_J_per_m2": 1.06, "shortest_distance_across_A": 2.2, "interface_dipole_eV": -1.74, "alignment": "straddling (type I), with the lower conduction edge in AgYTe₂ and the higher valence edge in AgYTe₂"}, "standard_errors": {}, "definitions": {"valence_offset_eV": "The film's valence edge less the substrate's.", "conduction_offset_eV": "The film's conduction edge less the substrate's.", "work_of_separation_J_per_m2": "The energy to part the interface into two relaxed slabs, with the film still strained.", "shortest_distance_across_A": "The shortest distance between an atom of the substrate and one of the film.", "interface_dipole_eV": "How far joining raises the film's levels against the substrate's, from where a common vacuum level puts them."}, "search": ["the learned potential PET-MAD, with D3's dispersion, relaxed 32 placings, and has a work of separation of 1.10 J/m² for this one", "AgYTe₂ ends, before relaxing and in one cell of its face, in Te₂, Y at 0.4 Å, Ag₂ at 1.3 Å, Y at 2.3 Å", "NdBO₃ ends, before relaxing and in one cell of its face, in O₂, NdB at 0.4 Å, NdO₂ at 0.9 Å, BO at 1.2 Å", "the potential has no spin, and was given La in place of Nd"], "other_endings": [], "bonding": "shortest distance across 2.20 Å (O–Y, the film's atom first); contacts within 1.17 times their covalent radii and 0.7 Å of both atoms' shortest: O–Y 3.9 per nm² at 2.20–2.36 Å, B–Y 1.0 per nm² at 2.66 Å, Nd–Te 5.9 per nm² at 3.40–3.70 Å, Nd–Ag 2.0 per nm² at 3.72 Å", "structure": {"cell_A": [[7.124, 7.124, 0.0], [-7.124, 7.124, 0.0], [0.0, 0.0, 56.0]], "symbols": "Te Te Y Ag Ag Y Te Te Te Te Y Ag Ag Y Te Te Te Te Y Ag Ag Y Te Te Te Te Y Ag Ag Y Te Te Te Te Y Ag Ag Y Te Te Te Te Y Ag Ag Y Te Te Te Te Y Ag Ag Y Te Te Te Te Y Ag Ag Y Te Te Te Te Y Ag Ag Y Te Te Te Te Y Ag Ag Y Te Te O O Nd B O O Nd O B O O B O Nd O O B Nd O O O O Nd B O O Nd O B O O B O Nd O O B Nd O O O O Nd B O O Nd O B O O B O Nd O O B Nd O O O O Nd B O O Nd O B O O B O Nd O O B Nd O O O O Nd B O O Nd O B O O B O Nd O O B Nd O O O O Nd B O O Nd O B O O B O Nd O O B Nd O O O O Nd B O O Nd O B O O B O Nd O O B Nd O O O O Nd B O O Nd O B O O B O Nd O O B Nd O O", "substrate_atoms": 80, "positions_from_the_learned_potential_A": [[-5.11, 8.68, 7.55], [5.11, 5.59, 7.55], [-0.0, 3.57, 8.41], [0.0, 0.0, 8.91], [3.56, 3.57, 8.9], [-3.56, 7.13, 9.71], [1.51, 5.08, 10.38], [-1.52, 9.18, 10.38], [-5.0, 8.57, 12.24], [5.0, 5.68, 12.24], [-0.0, 3.56, 12.63], [0.0, 0.0, 13.57], [3.56, 3.56, 13.57], [-3.56, 7.12, 14.5], [1.44, 5.0, 14.89], [-1.44, 9.24, 14.89], [-5.0, 8.57, 16.88], [5.0, 5.68, 16.88], [-0.0, 3.56, 17.26], [0.0, 0.0, 18.2], [3.56, 3.56, 18.2], [-3.56, 7.12, 19.14], [1.44, 5.0, 19.52], [-1.44, 9.24, 19.52], [-5.0, 8.57, 21.51], [5.0, 5.68, 21.51], [-0.0, 3.56, 21.9], [0.0, 0.0, 22.83], [3.56, 3.56, 22.83], [-3.56, 7.12, 23.77], [1.44, 5.0, 24.13], [-1.44, 9.25, 24.15], [-5.11, 8.49, 26.09], [5.04, 5.78, 26.24], [-0.06, 3.5, 26.45], [0.03, 14.2, 27.59], [-3.52, 10.63, 27.09], [-3.69, 6.99, 28.32], [1.53, 5.08, 28.36], [-1.48, 9.19, 28.49], [2.02, 8.68, 7.55], [-2.01, 5.59, 7.55], [-0.0, 10.69, 8.41], [0.0, 7.13, 8.91], [-3.56, 3.57, 8.9], [3.56, 7.13, 9.71], [1.51, 12.2, 10.38], [-1.52, 2.05, 10.38], [2.12, 8.57, 12.24], [-2.12, 5.68, 12.24], [-0.0, 10.69, 12.63], [-0.0, 7.12, 13.57], [3.56, 10.69, 13.57], [3.56, 7.12, 14.5], [1.44, 12.13, 14.89], [-1.44, 2.12, 14.89], [2.12, 8.57, 16.88], [-2.12, 5.68, 16.88], [-0.0, 10.69, 17.26], [-0.0, 7.12, 18.2], [3.56, 10.69, 18.2], [3.56, 7.12, 19.14], [1.44, 12.13, 19.52], [-1.44, 2.12, 19.52], [2.12, 8.57, 21.51], [-2.12, 5.68, 21.51], [-0.0, 10.69, 21.9], [-0.0, 7.12, 22.83], [3.56, 10.69, 22.83], [3.56, 7.12, 23.77], [1.46, 12.14, 24.1], [-1.46, 2.1, 24.09], [2.22, 8.59, 26.25], [-2.19, 5.57, 26.08], [0.08, 10.76, 26.48], [-0.06, 7.16, 27.09], [3.52, 10.71, 27.59], [3.61, 7.15, 28.94], [1.37, 12.05, 28.99], [-1.4, 2.17, 28.85], [-1.75, 10.72, 48.44], [3.67, 5.32, 48.45], [1.26, 4.75, 47.95], [-2.96, 11.23, 48.09], [-1.08, 4.08, 47.56], [0.55, 2.39, 47.63], [3.91, 7.41, 47.32], [-3.79, 10.41, 47.32], [-0.73, 2.78, 47.36], [-0.95, 13.25, 46.76], [-1.59, 1.93, 46.68], [-1.67, 12.52, 45.86], [1.36, 4.86, 45.65], [-6.42, 7.77, 45.91], [-1.25, 11.28, 45.45], [4.22, 5.83, 45.44], [0.5, 4.0, 44.98], [-3.69, 10.5, 44.89], [-0.71, 4.47, 44.56], [0.93, 2.77, 44.59], [0.6, 13.15, 43.76], [6.08, 7.72, 43.77], [3.64, 7.15, 43.41], [-0.61, 13.62, 43.33], [1.26, 6.41, 42.86], [2.77, 4.62, 42.91], [-0.76, 2.78, 42.6], [5.67, 5.7, 42.56], [1.58, 5.13, 42.49], [-5.64, 8.46, 41.97], [0.8, 4.45, 41.61], [-6.42, 7.77, 41.09], [3.74, 7.21, 41.02], [-4.08, 10.12, 40.98], [-6.1, 6.5, 40.71], [-0.48, 1.16, 40.68], [2.88, 6.44, 40.3], [-1.33, 12.89, 40.2], [1.7, 6.95, 39.84], [3.23, 5.19, 39.89], [-4.17, 8.33, 39.1], [1.42, 2.97, 39.06], [-1.14, 2.38, 38.75], [-5.35, 8.84, 38.65], [3.63, 8.78, 38.23], [5.13, 6.99, 38.27], [1.61, 5.15, 37.97], [0.91, 0.95, 37.93], [3.95, 7.5, 37.86], [-3.27, 10.83, 37.33], [3.17, 6.82, 36.98], [-4.05, 10.14, 36.45], [-1.02, 2.45, 36.39], [-1.71, 12.49, 36.35], [-3.74, 8.87, 36.08], [1.88, 3.53, 36.04], [5.28, 8.79, 35.62], [-6.08, 8.13, 35.54], [4.06, 9.25, 35.16], [5.69, 7.56, 35.16], [-1.76, 10.8, 34.43], [3.77, 5.41, 34.24], [1.24, 4.8, 34.06], [-2.95, 11.27, 33.91], [-1.22, 4.0, 33.59], [0.45, 2.33, 33.61], [4.06, 7.6, 33.2], [-3.79, 10.42, 33.23], [-0.77, 2.78, 33.19], [6.1, 6.37, 32.22], [-1.49, 2.05, 32.27], [5.46, 5.49, 31.39], [1.63, 5.17, 31.66], [0.7, 0.77, 31.57], [-1.47, 11.28, 31.56], [4.46, 5.91, 30.52], [0.7, 4.26, 31.14], [-3.64, 10.58, 30.81], [-0.58, 4.69, 30.96], [1.13, 2.97, 30.97], [1.82, 7.16, 48.44], [0.11, 8.88, 48.45], [-2.3, 8.31, 47.95], [0.61, 7.67, 48.09], [-4.64, 7.64, 47.56], [-3.01, 5.95, 47.63], [0.35, 10.97, 47.32], [-0.23, 6.85, 47.32], [-4.29, 6.34, 47.36], [2.61, 9.69, 46.76], [-5.15, 5.49, 46.68], [1.89, 8.96, 45.86], [-2.2, 8.42, 45.65], [-2.86, 4.21, 45.91], [2.32, 7.72, 45.45], [0.65, 9.39, 45.44], [-3.06, 7.57, 44.98], [-0.13, 6.93, 44.89], [-4.28, 8.03, 44.56], [-2.63, 6.33, 44.59], [4.16, 9.58, 43.76], [2.52, 11.28, 43.77], [0.07, 10.72, 43.41], [2.95, 10.06, 43.33], [-2.3, 9.97, 42.86], [-0.79, 8.18, 42.91], [-4.32, 6.35, 42.6], [2.11, 9.27, 42.56], [-1.98, 8.7, 42.49], [-2.07, 4.9, 41.97], [-2.76, 8.01, 41.61], [-2.85, 4.21, 41.09], [0.18, 10.77, 41.02], [-0.52, 6.56, 40.98], [-2.54, 2.94, 40.71], [-4.05, 4.72, 40.68], [-0.68, 10.0, 40.3], [2.24, 9.33, 40.2], [-1.87, 10.51, 39.84], [-0.34, 8.75, 39.89], [-0.6, 4.76, 39.1], [-2.14, 6.53, 39.06], [-4.71, 5.94, 38.75], [-1.79, 5.28, 38.65], [0.07, 12.34, 38.23], [1.57, 10.55, 38.27], [-1.95, 8.71, 37.97], [-2.65, 4.51, 37.93], [0.38, 11.06, 37.86], [0.29, 7.26, 37.33], [-0.4, 10.38, 36.98], [-0.49, 6.58, 36.45], [-4.58, 6.01, 36.39], [1.85, 8.93, 36.35], [-0.17, 5.3, 36.08], [-1.68, 7.09, 36.04], [1.7, 12.34, 35.62], [-2.54, 4.6, 35.54], [0.49, 12.81, 35.18], [2.13, 11.12, 35.18], [1.85, 7.31, 34.25], [0.15, 8.93, 34.42], [-2.35, 8.34, 34.07], [0.59, 7.74, 33.91], [-4.79, 7.56, 33.44], [-3.12, 5.88, 33.46], [0.38, 11.05, 33.15], [-0.25, 6.9, 33.23], [-4.37, 6.3, 33.08], [2.83, 9.64, 32.21], [-5.12, 5.55, 32.23], [1.94, 9.01, 31.38], [-2.33, 8.34, 31.67], [-2.78, 4.24, 31.58], [2.35, 8.01, 30.51], [0.61, 9.21, 31.56], [-3.06, 7.61, 30.8], [-0.1, 7.05, 30.81], [-4.25, 8.09, 30.27], [-2.58, 6.43, 30.26]], "relaxed_positions_A": [[-5.11, 8.68, 7.55], [5.11, 5.59, 7.55], [-0.0, 3.57, 8.41], [0.0, 0.0, 8.91], [3.56, 3.57, 8.9], [-3.56, 7.13, 9.71], [1.51, 5.08, 10.38], [-1.52, 9.18, 10.38], [-5.0, 8.57, 12.24], [5.0, 5.68, 12.24], [0.0, 3.56, 12.63], [0.0, 0.0, 13.57], [3.56, 3.56, 13.57], [-3.56, 7.12, 14.5], [1.44, 5.0, 14.89], [-1.44, 9.24, 14.89], [-5.0, 8.57, 16.88], [5.0, 5.68, 16.88], [0.0, 3.56, 17.26], [0.0, 0.0, 18.2], [3.56, 3.56, 18.2], [-3.56, 7.12, 19.14], [1.44, 5.0, 19.52], [-1.44, 9.24, 19.52], [-5.0, 8.57, 21.51], [5.0, 5.68, 21.51], [0.0, 3.56, 21.9], [0.0, 0.0, 22.83], [3.56, 3.56, 22.83], [-3.56, 7.12, 23.77], [1.43, 4.99, 24.17], [-1.44, 9.25, 24.18], [-5.11, 8.47, 26.13], [5.04, 5.77, 26.24], [-0.11, 3.45, 26.49], [0.02, 14.18, 27.63], [-3.51, 10.61, 27.12], [-3.69, 6.99, 28.36], [1.5, 5.05, 28.37], [-1.47, 9.21, 28.58], [2.02, 8.68, 7.55], [-2.01, 5.59, 7.55], [-0.0, 10.69, 8.41], [0.0, 7.13, 8.91], [-3.56, 3.57, 8.9], [3.56, 7.13, 9.71], [1.51, 12.2, 10.38], [-1.52, 2.05, 10.38], [2.12, 8.57, 12.24], [-2.12, 5.68, 12.24], [0.0, 10.69, 12.63], [0.0, 7.12, 13.57], [3.56, 10.69, 13.57], [3.56, 7.12, 14.5], [1.44, 12.13, 14.89], [-1.44, 2.12, 14.89], [2.12, 8.57, 16.88], [-2.12, 5.68, 16.88], [0.0, 10.69, 17.26], [0.0, 7.12, 18.2], [3.56, 10.69, 18.2], [3.56, 7.12, 19.14], [1.44, 12.13, 19.52], [-1.44, 2.12, 19.52], [2.12, 8.57, 21.51], [-2.12, 5.68, 21.51], [0.0, 10.69, 21.9], [0.0, 7.12, 22.83], [3.56, 10.69, 22.83], [3.56, 7.12, 23.77], [1.45, 12.13, 24.12], [-1.46, 2.1, 24.1], [2.21, 8.6, 26.25], [-2.21, 5.57, 26.13], [0.08, 10.76, 26.52], [-0.08, 7.16, 27.12], [3.49, 10.7, 27.63], [3.57, 7.12, 28.91], [1.36, 12.05, 29.05], [-1.43, 2.13, 28.92], [-1.71, 10.77, 48.33], [3.71, 5.37, 48.34], [1.3, 4.79, 47.84], [-2.92, 11.28, 47.98], [-1.04, 4.13, 47.45], [0.59, 2.44, 47.52], [3.95, 7.46, 47.21], [-3.75, 10.46, 47.21], [-0.68, 2.83, 47.24], [-0.91, 13.3, 46.65], [-1.55, 1.98, 46.57], [-1.63, 12.57, 45.74], [1.4, 4.91, 45.53], [-6.38, 7.82, 45.8], [-1.21, 11.33, 45.34], [4.26, 5.87, 45.33], [0.54, 4.05, 44.86], [-3.65, 10.54, 44.77], [-0.67, 4.52, 44.44], [0.97, 2.82, 44.48], [0.64, 13.19, 43.65], [6.12, 7.77, 43.66], [3.68, 7.2, 43.3], [-0.57, 13.67, 43.22], [1.31, 6.46, 42.75], [2.81, 4.67, 42.79], [-0.72, 2.83, 42.49], [5.71, 5.75, 42.45], [1.62, 5.18, 42.38], [-5.6, 8.51, 41.85], [0.84, 4.5, 41.5], [-6.38, 7.82, 40.97], [3.78, 7.26, 40.9], [-4.04, 10.17, 40.87], [-6.06, 6.55, 40.6], [-0.44, 1.21, 40.56], [2.92, 6.49, 40.18], [-1.28, 12.94, 40.09], [1.74, 7.0, 39.73], [3.27, 5.23, 39.78], [-4.13, 8.37, 38.99], [1.46, 3.01, 38.95], [-1.1, 2.43, 38.64], [-5.31, 8.89, 38.54], [3.67, 8.82, 38.12], [5.18, 7.04, 38.16], [1.65, 5.2, 37.86], [0.95, 0.99, 37.82], [3.99, 7.55, 37.75], [-3.23, 10.87, 37.22], [3.21, 6.87, 36.87], [-4.01, 10.19, 36.34], [-0.98, 2.5, 36.27], [-1.67, 12.54, 36.24], [-3.69, 8.91, 35.97], [1.92, 3.58, 35.93], [5.31, 8.83, 35.54], [-6.03, 8.16, 35.47], [4.09, 9.3, 35.09], [5.72, 7.6, 35.09], [-1.73, 10.83, 34.4], [3.83, 5.46, 34.17], [1.31, 4.87, 34.01], [-2.9, 11.3, 33.86], [-1.14, 4.08, 33.6], [0.53, 2.4, 33.62], [4.12, 7.66, 33.17], [-3.76, 10.45, 33.22], [-0.7, 2.84, 33.23], [6.07, 6.49, 32.1], [-1.43, 2.11, 32.34], [5.44, 5.52, 31.37], [1.64, 5.19, 31.68], [0.73, 0.86, 31.64], [-1.47, 11.33, 31.64], [4.41, 5.83, 30.49], [0.73, 4.28, 31.14], [-3.61, 10.58, 30.84], [-0.55, 4.73, 30.98], [1.17, 3.0, 30.99], [1.86, 7.21, 48.33], [0.15, 8.93, 48.34], [-2.26, 8.36, 47.84], [0.65, 7.72, 47.98], [-4.6, 7.69, 47.45], [-2.97, 6.0, 47.52], [0.39, 11.02, 47.21], [-0.19, 6.9, 47.21], [-4.25, 6.39, 47.24], [2.65, 9.74, 46.65], [-5.11, 5.54, 46.57], [1.93, 9.01, 45.74], [-2.16, 8.47, 45.53], [-2.82, 4.26, 45.8], [2.36, 7.77, 45.34], [0.7, 9.44, 45.33], [-3.02, 7.61, 44.86], [-0.09, 6.98, 44.77], [-4.24, 8.08, 44.44], [-2.59, 6.38, 44.48], [4.2, 9.63, 43.65], [2.56, 11.33, 43.66], [0.11, 10.76, 43.3], [2.99, 10.11, 43.22], [-2.26, 10.02, 42.75], [-0.75, 8.23, 42.79], [-4.28, 6.39, 42.49], [2.15, 9.31, 42.45], [-1.94, 8.74, 42.38], [-2.03, 4.94, 41.85], [-2.72, 8.06, 41.5], [-2.81, 4.26, 40.97], [0.22, 10.82, 40.9], [-0.48, 6.61, 40.87], [-2.5, 2.98, 40.6], [-4.01, 4.77, 40.56], [-0.64, 10.05, 40.18], [2.28, 9.38, 40.09], [-1.82, 10.56, 39.73], [-0.3, 8.8, 39.78], [-0.56, 4.81, 38.99], [-2.1, 6.58, 38.95], [-4.67, 5.99, 38.64], [-1.75, 5.32, 38.54], [0.11, 12.39, 38.12], [1.61, 10.6, 38.16], [-1.91, 8.76, 37.86], [-2.61, 4.56, 37.82], [0.42, 11.11, 37.75], [0.33, 7.31, 37.22], [-0.36, 10.43, 36.87], [-0.45, 6.63, 36.34], [-4.54, 6.06, 36.27], [1.89, 8.97, 36.24], [-0.13, 5.35, 35.97], [-1.64, 7.14, 35.93], [1.73, 12.38, 35.54], [-2.5, 4.64, 35.47], [0.5, 12.86, 35.14], [2.16, 11.14, 35.13], [1.9, 7.36, 34.18], [0.18, 8.97, 34.39], [-2.31, 8.38, 34.02], [0.63, 7.78, 33.86], [-4.76, 7.58, 33.45], [-3.08, 5.91, 33.47], [0.38, 11.05, 33.11], [-0.23, 6.93, 33.22], [-4.35, 6.31, 33.11], [2.96, 9.6, 32.1], [-5.13, 5.52, 32.32], [1.97, 8.99, 31.36], [-2.29, 8.38, 31.69], [-2.69, 4.27, 31.64], [2.27, 7.96, 30.47], [0.66, 9.22, 31.64], [-3.05, 7.62, 30.86], [-0.1, 7.07, 30.84], [-4.25, 8.11, 30.36], [-2.58, 6.42, 30.36]], "largest_force_eV_per_A": 0.067}, "notes_on_the_results": {"warnings": ["In the slab of NdBO₃, the elements' potentials have shifted from the bulk's by amounts that differ by 0.26 eV, and their mean places its edges."]}, "run_times": ["structure search with the learned potential PET-MAD and D3 (240 atoms): 1,087 s on 16 vCPUs (AMD EPYC).", "r²SCAN+rVV10 potentials and edges of a bulk crystal in our DFT code, 2 runs (8 to 20 atoms): 6 to 11 s each on 16 vCPUs (AMD EPYC, Intel Xeon).", "HSE06 band edges of a bulk crystal in our DFT code (8 atoms): 19 s on 16 vCPUs (AMD EPYC).", "HSE06 band edges of a bulk crystal in our DFT code (20 atoms): 146 s on 16 vCPUs (AMD EPYC).", "r²SCAN+rVV10 relaxation of a slab in our DFT code, 3 runs (80 to 240 atoms): 53 to 2,124 s each on 16 vCPUs (AMD EPYC, Intel Xeon).", "r²SCAN+rVV10 single point of a slab in our DFT code, 3 runs (80 to 240 atoms): 37 to 455 s each on 16 vCPUs (AMD EPYC, Intel Xeon)."]}